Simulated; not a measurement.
{"property": "energy of slip along a plane", "host": "RuTi", "host_structure": "B2", "slip": "slip by 1/2[1 -1 1] on (1 1 0)", "series": ["The slip by 1/2[1 -1 1] on (1 1 0) in B2 crystals", "Slip in B2 RuTi"], "definition": "It's the generalised stacking-fault energy: the excess over the perfect crystal, for each unit of area, as the crystal above a plane slips on that below. Its highest value is the unstable fault energy, and isn't a dislocation's Peierls barrier. On the straight path the atoms and the cell relax only along the normal. On the free path they also relax sideways, at right angles to the vector. No atom relaxes along the vector, and the plane keeps its smallest cell, so a lower route may exist.", "method": "r²SCAN, with plane waves and PAW, in a leaning periodic cell of 20 atoms with no vacuum, and one slip plane in its 22 Å. The learned potential PET-MAD mapped 99 shifts, up to 0.9 Å to either side of the straight path. Its lowest route gave the free path's starts. The plane waves faded out smoothly about a cutoff of 450 eV, with Gaussian smearing of 0.2 eV, and energies are taken to zero width. It was relaxed on 11×8×2 k-points, and its energy is on 18×13×2. The DFT code's search for lower electronic states ran on each final structure, and included magnetic ones. PBEsol, RPBE and LDA repeated the highest points and the end as single points on r²SCAN's structures, at 360, 360 and 360 eV. The structures were scaled by 0.993 for PBEsol, 1.011 for RPBE and 0.985 for LDA, which brings the pure host to that functional's own volume. There is no spin–orbit coupling, and no vibration or temperature. Neighbours are listed out to 3.24 Å, or to 1.22 times the nearest one's distance if that is more.", "known_errors": "The energy of slip hasn't been checked against measurements. Cells half as long again moved six curves' tops by 0.3% on average. A search on a wider grid, with about four times the points, found no lower unbroken path for any of 20 curves drawn at random.", "geometry_r2SCAN": {"vector_in_the_printed_cells_ang": [-1.533, -2.168, 0.0], "its_length_ang": 2.655, "gap_between_the_atomic_planes_ang": 2.168}, "straight_path": {"highest_energy_mJ_per_m2": {"r2SCAN": 1914, "PBEsol": 1821, "RPBE": 1648, "LDA": 1849}, "agreement": "The methods agree on the sign. They span 266, or 15% of their mean size.", "its_share_of_the_vector": 0.58, "steepest_slope_r2SCAN_GPa": 21.9, "curve_r2SCAN": {"share_of_the_vector": [0.1, 0.2, 0.3, 0.4, 0.5, 0.58, 0.6, 0.7, 0.8, 0.9, 1.0], "energy_mJ_per_m2": [216, 729, 1280, 1662, 1868, 1914, 1911, 1819, 1645, 1464, 1384], "restoring_stress_GPa": [15.19, 21.32, 17.41, 10.8, 4.64, 0.18, -0.84, -5.12, -7.27, -5.65, 0.0], "expansion_along_the_normal_ang": [0.03, 0.09, 0.16, 0.21, 0.24, 0.24, 0.24, 0.22, 0.18, 0.14, 0.12], "shortest_distance_across_the_plane_ang": ["Ru–Ti 2.60", "Ru–Ti 2.62", "Ti–Ru 2.66", "Ru–Ti 2.72", "Ti–Ti 2.74", "Ti–Ti 2.73", "Ti–Ti 2.73", "Ru–Ru 2.72", "Ru–Ru 2.71", "Ru–Ru 2.72", "Ru–Ru 2.78"]}, "at_the_highest_point_r2SCAN": {"on_the_coarser_mesh_mJ_per_m2": 1926, "nearest_inequivalent_atoms": [{"element": "Ti", "height_ang": 1.2, "neighbours_ang": "4 Ru at 2.655, 2 Ru at 2.660, 1 Ti at 2.732, 1 Ru at 2.814, 2 Ti at 3.051, 2 Ti at 3.066", "bader_charge_e": 1.33}, {"element": "Ru", "height_ang": 1.22, "neighbours_ang": "2 Ti at 2.625, 4 Ti at 2.655, 1 Ru at 2.760, 1 Ti at 2.814, 2 Ru at 3.059, 2 Ru at 3.066", "bader_charge_e": -1.38}, {"element": "Ti", "height_ang": 3.35, "neighbours_ang": "2 Ru at 2.625, 4 Ru at 2.655, 2 Ru at 2.673, 2 Ti at 3.051, 2 Ti at 3.066, 2 Ti at 3.077", "bader_charge_e": 1.44}, {"element": "Ru", "height_ang": 3.37, "neighbours_ang": "2 Ti at 2.645, 4 Ti at 2.655, 2 Ti at 2.660, 4 Ru at 3.061, 2 Ru at 3.066", "bader_charge_e": -1.42}], "cell_ang": [[3.066, 0.0, 0.0], [0.0, 4.336, 0.0], [-0.889, -1.257, 21.919]], "atoms_ang": ["Ru 0.000 2.168 0.988", "Ti 1.533 0.000 0.989", "Ru 0.000 0.000 3.154", "Ti 1.533 2.168 3.158", "Ru 0.000 2.168 5.319", "Ti 1.533 0.000 5.326", "Ru 0.000 0.000 7.482", "Ti 1.533 2.168 7.509", "Ru 0.000 2.168 9.639", "Ti 1.533 0.000 9.655", "Ru 2.177 3.079 12.089", "Ti 0.644 0.911 12.073", "Ru 2.177 0.911 14.246", "Ti 0.644 3.079 14.219", "Ru 2.177 3.079 16.409", "Ti 0.644 0.911 16.402", "Ru 2.177 0.911 18.574", "Ti 0.644 3.079 18.570", "Ru 2.177 3.079 20.740", "Ti 0.644 0.911 20.739"]}}, "free_path": {"highest_energy_mJ_per_m2": {"r2SCAN": 1713, "PBEsol": 1646, "RPBE": 1468, "LDA": 1665}, "agreement": "The methods agree on the sign. They span 245, or 15% of their mean size.", "its_share_of_the_vector": 0.5, "curve_r2SCAN": {"share_of_the_vector": [0.1, 0.2, 0.3, 0.4, 0.5, 0.6, 0.7, 0.8, 0.9, 1.0], "energy_mJ_per_m2": [208, 706, 1250, 1604, 1713, 1630, 1558, 1525, 1440, 1385], "restoring_stress_GPa": [14.63, 20.91, 17.03, 8.84, -0.43, -3.77, -0.97, -2.13, -3.73, 0.03], "expansion_along_the_normal_ang": [0.02, 0.09, 0.16, 0.2, 0.21, 0.2, 0.19, 0.18, 0.14, 0.12], "move_to_the_side_ang": [-0.08, -0.14, -0.16, -0.22, -0.35, -0.44, -0.42, -0.25, -0.09, 0.0], "shortest_distance_across_the_plane_ang": ["Ru–Ti 2.58", "Ru–Ti 2.57", "Ti–Ru 2.60", "Ru–Ti 2.61", "Ru–Ti 2.57", "Ru–Ti 2.56", "Ti–Ru 2.65", "Ti–Ru 2.83", "Ru–Ru 2.79", "Ru–Ru 2.78"]}, "at_the_highest_point_r2SCAN": {"on_the_coarser_mesh_mJ_per_m2": 1724, "nearest_inequivalent_atoms": [{"element": "Ru", "height_ang": -1.26, "neighbours_ang": "1 Ti at 2.567, 1 Ti at 2.607, 1 Ti at 2.622, 3 Ti at 2.655, 1 Ti at 2.660, 1 Ru at 2.983, 1 Ru at 3.042, 3 Ru at 3.065", "bader_charge_e": -1.42}, {"element": "Ti", "height_ang": -1.19, "neighbours_ang": "1 Ru at 2.567, 3 Ru at 2.655, 1 Ru at 2.660, 1 Ru at 2.683, 1 Ru at 2.711, 1 Ti at 2.872, 2 Ti at 3.066, 1 Ti at 3.073, 1 Ti at 3.089", "bader_charge_e": 1.37}, {"element": "Ti", "height_ang": 1.12, "neighbours_ang": "1 Ru at 2.567, 3 Ru at 2.655, 1 Ru at 2.660, 1 Ru at 2.684, 1 Ru at 2.712, 1 Ti at 2.872, 2 Ti at 3.066, 1 Ti at 3.074, 1 Ti at 3.089", "bader_charge_e": 1.37}, {"element": "Ru", "height_ang": 1.19, "neighbours_ang": "1 Ti at 2.567, 1 Ti at 2.608, 1 Ti at 2.621, 3 Ti at 2.655, 1 Ti at 2.660, 1 Ru at 2.983, 1 Ru at 3.042, 3 Ru at 3.065", "bader_charge_e": -1.42}, {"element": "Ti", "height_ang": 3.31, "neighbours_ang": "1 Ru at 2.608, 1 Ru at 2.621, 1 Ru at 2.645, 2 Ru at 2.656, 1 Ru at 2.666, 1 Ru at 2.671, 1 Ru at 2.678, 3 Ti at 3.067, 2 Ti at 3.075, 1 Ti at 3.089", "bader_charge_e": 1.44}, {"element": "Ru", "height_ang": 3.34, "neighbours_ang": "2 Ti at 2.638, 1 Ti at 2.645, 2 Ti at 2.656, 1 Ti at 2.666, 1 Ti at 2.684, 1 Ti at 2.712, 1 Ru at 3.042, 3 Ru at 3.062, 2 Ru at 3.066", "bader_charge_e": -1.41}], "cell_ang": [[3.066, 0.0, 0.0], [0.0, 4.336, 0.0], [-1.048, -0.885, 21.892]], "atoms_ang": ["Ru -0.086 2.229 1.045", "Ti 1.447 0.061 1.046", "Ru -0.087 0.062 3.210", "Ti 1.446 2.229 3.216", "Ru -0.086 2.229 5.373", "Ti 1.447 0.061 5.388", "Ru -0.088 0.062 7.534", "Ti 1.453 2.224 7.564", "Ru -0.067 2.216 9.682", "Ti 1.469 0.045 9.753", "Ru 1.913 3.525 12.132", "Ti 0.377 1.360 12.061", "Ru 1.934 1.342 14.281", "Ti 0.392 3.517 14.250", "Ru 1.932 3.512 16.442", "Ti 0.399 1.344 16.427", "Ru 1.933 1.343 18.605", "Ti 0.399 3.512 18.599", "Ru 1.932 3.512 20.770", "Ti 0.399 1.344 20.769"]}}, "energy_at_the_straight_path's_end_mJ_per_m2": {"r2SCAN": 1384, "PBEsol": 1288, "RPBE": 1201, "LDA": 1316}, "perfect_crystal_r2SCAN": {"space_group": "Pm-3m (221)", "unstrained_cell_to_which_the_indices_refer": {"a_ang": 3.066, "b_ang": 3.066, "c_ang": 3.066, "alpha": 90.0, "beta": 90.0, "gamma": 90.0}, "bulk_modulus_at_fixed_shape_and_sites_GPa": 229, "atoms": [{"element": "Ru", "neighbours_ang": "8 Ti at 2.655, 6 Ru at 3.066", "bader_charge_e": -1.44}, {"element": "Ti", "neighbours_ang": "8 Ru at 2.655, 6 Ti at 3.066", "bader_charge_e": 1.44}]}, "run_times": ["r²SCAN relaxation of the perfect crystal, in the DFT code (2 atoms): 17 s on 8 vCPUs (AMD EPYC).", "a search of paths of slip on the learned potential PET-MAD (12 atoms): 24 s on 16 vCPUs (Intel Xeon).", "r²SCAN single points of the perfect crystal, in the DFT code (20 atoms): 268 s on 8 vCPUs (Intel Xeon).", "r²SCAN relaxations and single points along a slip, in the DFT code, 4 runs (20 atoms): 521 to 7,204 s each on 16 vCPUs (AMD EPYC 9755, Intel Xeon, Intel Xeon 6975P-C).", "PBEsol search for the perfect crystal's volume, in the DFT code (2 atoms): 9 s on 8 vCPUs (AMD EPYC 9755).", "PBEsol single points on r²SCAN's structures, in the DFT code (20 atoms): 395 s on 16 vCPUs (Intel Xeon).", "RPBE search for the perfect crystal's volume, in the DFT code (2 atoms): 14 s on 8 vCPUs (AMD EPYC 9755).", "RPBE single points on r²SCAN's structures, in the DFT code (20 atoms): 542 s on 16 vCPUs (Intel Xeon).", "LDA search for the perfect crystal's volume, in the DFT code (2 atoms): 10 s on 8 vCPUs (AMD EPYC 9755).", "LDA single points on r²SCAN's structures, in the DFT code (20 atoms): 258 s on 16 vCPUs (AMD EPYC)."]}